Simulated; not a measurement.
{"formula": "BaCu8Zn4", "space_group": "I4/mmm", "property": "Bader charges", "method": {"name": "r²SCAN, with Bader's analysis of the density", "program": "our DFT code", "known_error": "In our tests on over 100 crystals, our DFT code's and VASP's mean charges of an element differed by 0.01 e in the median, and by about 0.3 e at most, in perchlorates, where our DFT code's match a calculation with all the electrons."}, "notes": ["Sites are numbered by element in the order of the structure's list, and are given only where an element's atoms differ by 0.05 e or more.", "A Bader charge is not an oxidation state: in a salt it's usually smaller, and in an alloy it also counts how the atoms share the space.", "Our own script averages the atoms' charges, and gives any maximum of the density on a bond between two like atoms of a non-metal or metalloid to those atoms.", "Electrons between the atoms, as in an electride, count as an atom's unless the density has a maximum there."], "values": {"mean_charges_e": {"Ba": 1.2, "Cu": -0.15, "Zn": 0.01}, "charges_of_unlike_sites_e": {"Cu1": -0.07, "Cu2": -0.24}, "mean_basin_volumes_Å3": {"Ba": 23.8, "Cu": 14.4, "Zn": 13.9}}, "structure": {"cell": {"a": 8.953, "c": 4.852}, "sites": [["Ba", "2a", 0, 0, 0], ["Cu", "8i", 0.359, 0, 0], ["Cu", "8j", 0.2385, 0.5, 0], ["Zn", "8f", 0.25, 0.25, 0.25]], "relaxed_in": "r²SCAN", "starting_structure": "a guess, made by putting other elements into a known structure and scaling its cell"}, "ground_state": {"method": "r²SCAN", "program": "our DFT code", "energy_above_hull_meV_per_atom": 108, "magnetic_order": "none"}, "run_times": {"this_property": ["Our DFT code, r²SCAN single point with Bader charges (13 atoms, 500 k-points): 2.1 min on 4 vCPUs (Intel Xeon)."]}}